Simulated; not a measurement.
{"property": "segregation of a dopant, solute or vacancy to a planar fault", "host": "Ag", "host_structure": "fcc", "fault": "intrinsic stacking fault on (1 1 1)", "guest": "interstitial C", "series": ["Interstitials at the intrinsic stacking fault on (1 1 1) in fcc Ag"], "definition": "A segregation energy is that of the cell with the guest at a site, less that with it at the reference, 11.9 Å from the fault's middle. A negative one means that the fault binds the guest.", "method": "r²SCAN in VASP 6.6.1, with plane waves and PAW, in a fixed periodic cell of 132 sites, in which the faults lie 26 Å apart and the guest 10.1 Å from its images. The learned potential PET-MAD, which knows no charge, relaxed 11 starts, in the empty spheres near the fault and far from it. r²SCAN relaxed every atom from 4 starts, among them the potential's lowest forms, with no shake to break a start's symmetry. It took the PAW files Ag and C, and our own optimiser moved the atoms. Any Bader charges are critic2's, on VASP's grid, and any moments are within the PAW spheres. The plane waves had a cutoff of 500 eV, with Gaussian smearing of 0.2 eV, and energies are taken to zero width. It was relaxed on 4×4×1 k-points, and its energy is on 6×6×2. Each final structure was run with and without spin, on the coarser mesh, and the lower state kept. PBEsol and RPBE repeated the main sites as single points on r²SCAN's structures, at 500 and 500 eV. The structures were scaled by 0.987 for PBEsol and 1.026 for RPBE, which brings the pure host to that functional's own volume. There is no spin–orbit coupling, and no vibration or temperature. Neighbours are listed out to 3.54 Å, or to 1.22 times the nearest one's distance if that is more. The clean fault's and the perfect crystal's values are from smaller cells, with their own meshes and cutoffs.", "known_errors": "These segregation energies haven't been checked against measurements. Wider or longer cells, or denser k-meshes, moved the energies of ten substitutional solutes in nonmagnetic elemental metals by 0.005 eV (5%) on average, and at most by 0.02. Larger cells weren't tried in compounds. A search with three times the starts and no symmetry changed one of 13 cases drawn at random, none of them an interstitial, by over 0.01 eV. That was Ni in TiN, by 0.06, which can leave its site in several directions. A metal's expansion is an estimate, corrected by the finer mesh's stress and a guessed stiffness, and can differ by 0.05 Å from its relaxed structure's. Any checks and tests that are quoted were made in another program, our DFT code, on like cells. On six nonmagnetic solutes in metals, the two programs' segregation energies differed on average by 0.005 eV (6%) in r²SCAN, and 0.006 (9%) in PBEsol and RPBE.", "segregation_energy_on_the_lowest_site_found_in_the_fault's_own_layers_eV": {"r2SCAN": -0.181, "PBEsol": -0.206, "RPBE": -0.139}, "agreement": "The methods agree on the sign. They span 0.067, or 38% of their mean size.", "sites": [{"height_ang": 0.0, "segregation_energy_eV": {"r2SCAN": -0.181, "PBEsol": -0.206, "RPBE": -0.139}, "r2SCAN": {"neighbours_ang": "6 Ag at 2.177", "bader_charge_e": -0.7, "segregation_on_the_coarser_mesh_eV": -0.216}}, {"height_ang": 2.36, "segregation_energy_eV": {"r2SCAN": -0.089}, "r2SCAN": {"neighbours_ang": "3 Ag at 2.172, 3 Ag at 2.180", "bader_charge_e": -0.7, "segregation_on_the_coarser_mesh_eV": -0.084}}, {"height_ang": 4.75, "segregation_energy_eV": {"r2SCAN": 0.001}, "r2SCAN": {"neighbours_ang": "6 Ag at 2.175", "bader_charge_e": -0.7, "segregation_on_the_coarser_mesh_eV": 0.004}}, {"height_ang": -11.87, "role": "the reference", "stands_at_eV": 0.0, "r2SCAN": {"neighbours_ang": "6 Ag at 2.175", "bader_charge_e": -0.7}}], "relaxation_volume_at_the_reference_from_the_cell's_pressure_r2SCAN_ang3": 10.7, "clean_fault_r2SCAN": {"energy_mJ_per_m2": 19.3, "expansion_along_the_normal_ang": 0.02, "volume_for_each_site_ang3": 17.33}, "perfect_crystal_r2SCAN": {"space_group": "Fm-3m (225)", "unstrained_cell_to_which_the_indices_refer": {"a_ang": 4.106, "b_ang": 4.106, "c_ang": 4.106, "alpha": 90.0, "beta": 90.0, "gamma": 90.0}, "bulk_modulus_at_fixed_shape_and_sites_GPa": 103}, "structures_r2SCAN": {"about": "The atoms are those nearest the guest, in Å from it, with z along the fault's normal.", "cell_ang": [[8.711, -5.029, 0.0], [0.0, 10.058, 0.0], [0.0, 0.0, 26.105]], "at_a_height_of_0.0_ang": ["C 0.000 0.000 0.000", "Ag 0.000 -1.769 -1.269", "Ag 1.532 -0.885 1.269", "Ag 1.532 0.885 -1.269", "Ag -1.532 -0.885 1.269", "Ag -1.532 0.885 -1.269", "Ag 0.000 1.769 1.269", "Ag 2.913 1.682 1.203", "Ag 2.913 -1.682 -1.203", "Ag 0.000 -3.363 1.203", "Ag 0.000 3.363 -1.203", "Ag -2.913 1.682 1.203", "Ag -2.913 -1.682 -1.203", "Ag 1.457 -0.841 -3.603", "Ag 0.000 -1.682 3.603", "Ag 1.457 0.841 3.603", "Ag -1.457 -0.841 -3.603", "Ag 0.000 1.682 -3.603", "Ag -1.457 0.841 3.603", "Ag -2.919 3.367 -1.200", "Ag -1.456 4.211 1.200", "Ag 1.456 -4.211 -1.200", "Ag 2.919 -3.367 1.200", "Ag 2.921 1.686 -3.590", "Ag 2.921 -1.686 3.590", "Ag 0.000 -3.372 -3.590", "Ag 0.000 3.372 3.590", "Ag -2.921 1.686 -3.590", "Ag -2.921 -1.686 3.590"], "at_the_reference": ["C 0.000 0.000 0.000", "Ag -1.530 -0.883 -1.268", "Ag 0.000 1.767 -1.268", "Ag 1.530 -0.883 -1.268", "Ag 1.531 0.884 1.267", "Ag 0.000 -1.767 1.267", "Ag -1.531 0.884 1.267", "Ag 2.913 1.682 -1.198", "Ag -2.913 -1.682 1.198", "Ag 0.000 -3.363 -1.198", "Ag 2.913 -1.682 1.198", "Ag -2.913 1.682 -1.198", "Ag 0.000 3.363 1.198", "Ag 0.000 0.000 3.603", "Ag 0.000 0.000 -3.603", "Ag -1.456 4.209 -1.198", "Ag 2.917 -3.366 -1.198", "Ag 1.457 -4.210 1.197", "Ag -2.918 3.366 1.197", "Ag 1.457 2.530 3.591", "Ag 1.462 2.526 -3.592", "Ag 2.919 -0.003 3.591", "Ag 2.919 0.003 -3.592", "Ag -1.462 -2.526 3.591", "Ag -1.457 -2.529 -3.592", "Ag 1.462 -2.526 3.591", "Ag 1.457 -2.529 -3.592", "Ag -2.919 -0.003 3.591", "Ag -2.919 0.003 -3.592", "Ag -1.457 2.530 3.591"]}, "run_times": ["r²SCAN relaxation of the perfect crystal, in VASP (1 atoms): 360 s on 16 vCPUs (AMD EPYC).", "r²SCAN relaxation of a fault, with single points of it and of the perfect crystal, in VASP (11 atoms): 1,872 s on 32 vCPUs (AMD EPYC).", "a search of a guest's sites and forms on the learned potential PET-MAD (132 atoms): 62 s on 16 vCPUs (AMD EPYC).", "r²SCAN runs of the wide cell without a guest, in VASP, 2 runs (132 atoms): 7,206 to 11,358 s each on 32 vCPUs (AMD EPYC, Intel Xeon).", "r²SCAN relaxation and single point of a guest at one site, in VASP, 4 runs (133 atoms): 9,628 to 13,684 s each on 32 vCPUs (AMD EPYC).", "PBEsol search for the perfect crystal's volume, in VASP (1 atoms): 79 s on 16 vCPUs (AMD EPYC).", "PBEsol single points on r²SCAN's structures, in VASP, 2 runs (133 atoms): 4,270 to 8,760 s each on 32 vCPUs (AMD EPYC, Intel Xeon).", "RPBE search for the perfect crystal's volume, in VASP (1 atoms): 108 s on 16 vCPUs (AMD EPYC).", "RPBE single points on r²SCAN's structures, in VASP, 2 runs (133 atoms): 6,263 to 8,273 s each on 32 vCPUs (AMD EPYC)."]}